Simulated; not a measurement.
{"series": "Paramagnetic pairs with a vacancy of C in diamond, at the charge -2", "what_changes": "its partner (a small v is a vacancy)", "about": "These values are gathered from the members' own records, and the series may have further members that aren't given here. A pair of members is compared in the methods that have both. The methods disagree on it if two put it in opposite orders, each by more than any stated margin, and it's otherwise too close to tell if one is within that margin. Signs are counted likewise. A percentage is null where the mean size is within the margin. Agreement between methods doesn't show that they're right.", "quantities": [{"quantity": "the principal hyperfine coupling of ¹³C, for the shell and along the axis where it's largest in HSE06, in MHz", "methods_and_checks": ["These are calculated by DFT in VASP, in HSE06, a dielectric-dependent PBE0, r²SCAN and PBEsol, all at HSE06's static structure, with no spin–orbit coupling. Even in the hybrids, a small isotropic part can be off by tens of per cent or more for that reason, as each record's tests on radicals show. Each cell has one k-point. For the same spin density a coupling goes as 1/S. Against measured couplings, HSE06's median error in size was 7% for nuclei other than transition-metal guests' own, which passed our check, and 39% for those, which missed it: d³ and d⁵ ions were too small, and the d⁷ and d⁸ ions of Co, Ni and Cu too large."], "members": [{"member": "Al_C, S = 1/2", "note": "its own record has a further note. The energy changes little in HSE06 as the spin is shared otherwise among its atoms, so a real centre may share it otherwise, or show an average.", "HSE06": 163.0, "DD-PBE0": 155.0, "r²SCAN": 159.0, "PBEsol": 111.0}, {"member": "Be_C, S = 1", "HSE06": 183.0, "DD-PBE0": 176.0, "r²SCAN": 194.0, "PBEsol": 151.0}, {"member": "H_i, S = 1/2", "HSE06": 278.0, "DD-PBE0": 266.0, "r²SCAN": 285.0, "PBEsol": 228.0}, {"member": "Mg_C, S = 1", "HSE06": 77.8, "DD-PBE0": 73.9, "r²SCAN": 76.1, "PBEsol": 63.8}, {"member": "N_C, S = 1/2", "HSE06": 310.0, "DD-PBE0": 297.0, "r²SCAN": 318.0, "PBEsol": 247.0}, {"member": "O_C, S = 1", "HSE06": 199.0, "DD-PBE0": 190.0, "r²SCAN": 212.0, "PBEsol": 152.0}], "agreement": {"margin": 1.0, "all methods": {"on_each_member's_sign": {"agree": 6, "disagree": 0}, "on_each_pair's_order": {"agree": 14, "disagree": 0, "too_close_to_tell": 1}}, "DD-PBE0 against HSE06": {"on_each_member's_sign": {"agree": 6, "disagree": 0}, "on_each_pair's_order": {"agree": 15, "disagree": 0}, "mean_difference": -8.82, "mean_absolute_difference_as_percent_of_the_mean_size": 4.4, "mean_absolute_difference_in_changes_between_members_as_percent_of_their_mean_size": 4.0}, "r²SCAN against HSE06": {"on_each_member's_sign": {"agree": 6, "disagree": 0}, "on_each_pair's_order": {"agree": 15, "disagree": 0}, "mean_difference": 5.55, "mean_absolute_difference_as_percent_of_the_mean_size": 3.7, "mean_absolute_difference_in_changes_between_members_as_percent_of_their_mean_size": 8.2}, "PBEsol against HSE06": {"on_each_member's_sign": {"agree": 6, "disagree": 0}, "on_each_pair's_order": {"agree": 14, "disagree": 0, "too_close_to_tell": 1}, "mean_difference": -43.0, "mean_absolute_difference_as_percent_of_the_mean_size": 21.3, "mean_absolute_difference_in_changes_between_members_as_percent_of_their_mean_size": 20.2}}}]}